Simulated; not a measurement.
{"formula": "Ca5Si2Te2", "space_group": "Cmce", "property": "band gap", "method": {"name": "HSE06, without phonons or spin–orbit coupling, but for the values that name the coupling", "program": "dft", "known_error": "In our tests on 150 semiconductors to which it gave 1 to 4 eV, HSE06 missed the measured gap by 0.3 eV on average, and was up to about 1 eV too narrow in ionic ones."}, "notes": ["HSE06's band edges were sought on its k-mesh, at points where the ground state's bands lie at or near their edges, and where its own levels pointed to a narrower gap. So a place that symmetry doesn't fix is usually taken from those bands, and is only rough.", "The change that spin–orbit coupling makes to the gap is from HSE06 made self-consistent with it.", "Coordinates of k are in the reciprocal axes of the conventional cell."], "values": {"band_gap_eV": 1.46, "gap_type": "indirect", "valence_top_at": "zone-boundary point k = (1, 0, 0)", "conduction_bottom_at": "near k = (0, 0.59, 0.41)", "least_direct_gap_eV": 1.63, "least_direct_gap_at": "near k = (0, 0.59, 0.41)", "band_gap_with_spin_orbit_eV": 1.46, "least_direct_gap_with_spin_orbit_eV": 1.63}, "structure": {"cell": {"a": 15.798, "b": 7.911, "c": 7.924}, "sites": [["Ca", "4a", 0, 0, 0], ["Ca", "16g", 0.1284, 0.171, 0.3299], ["Si", "8f", 0, 0.1133, 0.6128], ["Te", "8d", 0.2059, 0, 0]], "relaxed_in": "r²SCAN+rVV10", "starting_structure": "a guess, made by putting other elements into another crystal's structure, and relaxing or resizing it with learned potentials"}, "ground_state": {"method": "r²SCAN+rVV10", "program": "dft", "energy_above_hull_meV_per_atom": 0, "band_gap_eV": 1.2, "band_gap_with_spin_orbit_eV": 1.2, "magnetic_order": "none"}, "run_times": {"this_property": ["HSE06 single point with band energies (18 atoms, 36 k-points, bands at 8 k-points): 28 s on 32 vCPUs (AMD EPYC).", "HSE06 single point with band energies (18 atoms, 3×3×3 k-mesh, bands at 3 k-points): 42 s on 16 vCPUs (AMD EPYC).", "HSE06+SOC single point with band energies (18 atoms, 3×3×3 k-mesh, bands at 3 k-points): 4.1 min on 32 vCPUs (Intel Xeon).", "Together these used 2.6 vCPU-hours."]}}